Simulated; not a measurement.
{"material": "P4/nmm SrHBr(001) on I4/mmm OsAl₂(001)", "family": "junctions of semiconductors and insulators", "design": {"substrate": "OsAl2", "film": "SrHBr", "fit": 1}, "method": "One abrupt interface between two stoichiometric slabs in vacuum, at 0 K, with the film strained to the substrate. Indices are on the axes of each space group's standard setting. Each crystal was relaxed beforehand in r²SCAN+rVV10 in VASP. The learned potential PET-MAD ranked its faces and endings, and with D3 chose the arrangement, and but for magnetic metals and some other magnets set the film's thinning and inner displacements and each slab's far face, which DFT holds as they are. r²SCAN+rVV10 in our DFT code (PAW, 480 eV, dipole correction) relaxed up to 6 Å on each side of the interface, and the same atoms of each slab alone, for up to three pairs of endings. The values are those of the pair with the highest work of separation less the cost of its two cuts, which is the potential's less what the bare slabs gain in DFT. Band edges are those of the unstrained bulk crystals in HSE06, plus any spin–orbit shift from r²SCAN in VASP, lined up by the atoms' potentials in each slab's middle, and followed to the interface along any field there.", "check_against_measurements": {"summary": "The valence offsets were compared with published measurements on 103 pairs, whatever face was measured, and the conduction offsets on 40, many of them derived from measured gaps. They were 0.91 and 0.93 eV off (root mean square). Half of the valence offsets were within 0.38 eV, but 19 missed by over 1 eV, and the worst by 3.9 eV. Sorted afterwards, those with a face that is said to be made neutral by a partly filled plane, or with a warning of a field, did no better than predicting no change, and those with a gap of over 6 eV were about 1.2 eV off. The work and the dipole are unchecked. About a fifth of the library was added after this comparison: most of its magnets, ordered alloys and semimetals, every crystal of over 24 atoms, and those with Pr, Nd or a noble gas.", "properties": {"valence offset": {"bar": "missed, with a mean error in a change of 0.92 eV, against a bar of 0.35 and 1.76 for predicting no change", "least_change_taken_as_resolved": "0.95 eV"}, "conduction offset": {"bar": "missed, with a mean error in a change of 0.70 eV, against a bar of 0.35 and 1.42 for predicting no change", "least_change_taken_as_resolved": "0.95 eV"}}}, "known_limit": "Our DFT code often warns that a k-mesh, which is shifted off Γ, lacks the crystal's symmetry. For 107 bulk crystals with that warning, the HSE06 gaps were within 0.1 eV of VASP's. Its effect on the slabs is untested.", "warnings": ["Nothing tests how far the two crystals would react in time, or whether this interface could be grown. Other faces, endings or oxygen contents can give very different values."], "caution": "Some of these results are doubtful; see the notes after them.", "substrate": {"formula": "OsAl2", "space_group": "I4/mmm", "lattice_lengths_A": [3.149, 3.149, 8.285], "face": "(001)", "cells_in_the_ending": 1, "outer_planes_before_relaxing": "Al, Os at 1.3 Å, Al at 2.7 Å", "on_the_relaxed_bare_face": "each element's outermost atom lies at a depth of 0.0 Å for Al and 1.3 Å for Os", "hse06_gap_eV": 1.03, "r2scan_rvv10_gap_without_spin_orbit_coupling_eV": 0.5, "spin_orbit_coupling_included": true, "bare_ionisation_energy_eV": 3.98, "bare_electron_affinity_eV": 2.94}, "film": {"formula": "SrHBr", "space_group": "P4/nmm", "lattice_lengths_A": [4.213, 4.213, 7.243], "face": "(001)", "cells_in_the_ending": 1, "outer_planes_before_relaxing": "Br, Sr at 1.2 Å, H₂ at 2.5 Å", "on_the_relaxed_bare_face": "each element's outermost atom lies at a depth of 0.0 Å for Br, 1.2 Å for Sr and 2.6 Å for H", "note": "The lattice lengths are the unstrained crystal's, and the bare levels the strained film's.", "hse06_gap_eV": 4.78, "r2scan_rvv10_gap_without_spin_orbit_coupling_eV": 4.16, "spin_orbit_coupling_included": true, "bare_ionisation_energy_eV": 6.94, "bare_electron_affinity_eV": 2.17}, "fit": "5 cells of SrHBr(001) on 9 of OsAl₂(001), with [2-10] along [010], in 89.3 Å² and 252 atoms; the film is strained by +0.3% and +0.3% in the plane and −0.2% along its normal", "values": {"valence_offset_eV": -2.97, "conduction_offset_eV": 0.77, "work_of_separation_J_per_m2": 0.41, "shortest_distance_across_A": 2.78, "interface_dipole_eV": -0.01, "alignment": "straddling (type I), with the lower conduction edge in OsAl₂ and the higher valence edge in OsAl₂"}, "standard_errors": {}, "definitions": {"valence_offset_eV": "The film's valence edge less the substrate's.", "conduction_offset_eV": "The film's conduction edge less the substrate's.", "work_of_separation_J_per_m2": "The energy to part the interface into two relaxed slabs, with the film still strained.", "shortest_distance_across_A": "The shortest distance between an atom of the substrate and one of the film.", "interface_dipole_eV": "How far joining raises the film's levels against the substrate's, from where a common vacuum level puts them."}, "search": ["the learned potential PET-MAD, with D3's dispersion, relaxed 32 placings, and has a work of separation of 0.20 J/m² for this one", "OsAl₂ ends, before relaxing and in one cell of its face, in Al, Os at 1.3 Å, Al at 2.7 Å", "SrHBr ends, before relaxing and in one cell of its face, in Br, Sr at 1.2 Å, H₂ at 2.5 Å"], "other_endings": [], "bonding": "shortest distance across 2.78 Å (Br–Al, the film's atom first); contacts within 1.17 times their covalent radii and 0.7 Å of both atoms' shortest: Br–Al 1.1 per nm² at 2.78 Å, Sr–Al 1.1 per nm² at 3.69 Å", "structure": {"cell_A": [[9.447, 0.0, 0.0], [0.0, 9.447, 0.0], [0.0, 0.0, 60.48]], "symbols": "Al Os Al Al Os Al Al Os Al Al Os Al Al Os Al Al Os Al Al Os Al Al Os Al Al Os Al Al Os Al Al Os Al Al Os Al Al Os Al Al Os Al Al Os Al Al Os Al Al Os Al Al Os Al Al Os Al Al Os Al Al Os Al Al Os Al Al Os Al Al Os Al Al Os Al Al Os Al Al Os Al Al Os Al Al Os Al Al Os Al Al Os Al Al Os Al Al Os Al Al Os Al Al Os Al Al Os Al Al Os Al Al Os Al Al Os Al Al Os Al Al Os Al Al Os Al Al Os Al Al Os Al Al Os Al Al Os Al Al Os Al Al Os Al Al Os Al Al Os Al Al Os Al Al Os Al Al Os Al Al Os Al Br Sr H H Sr Br Br Sr H H Sr Br Br Sr H H Sr Br Br Sr H H Sr Br Br Sr H H Sr Br Br Sr H H Sr Br Br Sr H H Sr Br Br Sr H H Sr Br Br Sr H H Sr Br Br Sr H H Sr Br Br Sr H H Sr Br Br Sr H H Sr Br Br Sr H H Sr Br Br Sr H H Sr Br Br Sr H H Sr Br", "substrate_atoms": 162, "positions_from_the_learned_potential_A": [[0.01, 0.0, 7.45], [1.58, 1.57, 8.77], [0.0, 0.0, 10.09], [1.58, 1.58, 11.57], [0.0, 0.0, 12.87], [1.57, 1.57, 14.21], [0.0, 0.0, 15.68], [1.57, 1.57, 17.01], [0.0, 0.0, 18.35], [1.57, 1.57, 19.82], [0.0, 0.0, 21.16], [1.57, 1.57, 22.49], [0.0, 0.0, 23.96], [1.57, 1.57, 25.3], [9.45, 9.44, 26.6], [1.58, 1.57, 28.08], [0.0, 9.44, 29.45], [1.58, 1.59, 30.7], [0.01, 3.15, 7.45], [1.58, 4.72, 8.77], [0.0, 3.15, 10.09], [1.58, 4.72, 11.57], [0.0, 3.15, 12.87], [1.57, 4.72, 14.21], [0.0, 3.15, 15.68], [1.57, 4.72, 17.01], [0.0, 3.15, 18.35], [1.57, 4.72, 19.82], [0.0, 3.15, 21.16], [1.57, 4.72, 22.49], [0.0, 3.15, 23.96], [1.57, 4.72, 25.3], [0.0, 3.15, 26.61], [1.59, 4.73, 28.09], [0.0, 3.15, 29.33], [1.55, 4.75, 30.74], [0.01, 6.3, 7.45], [1.58, 7.87, 8.77], [0.0, 6.3, 10.09], [1.58, 7.87, 11.57], [0.0, 6.3, 12.87], [1.57, 7.87, 14.21], [0.0, 6.3, 15.68], [1.57, 7.87, 17.01], [0.0, 6.3, 18.35], [1.57, 7.87, 19.82], [0.0, 6.3, 21.16], [1.57, 7.87, 22.49], [0.0, 6.3, 23.96], [1.57, 7.87, 25.3], [0.0, 6.3, 26.61], [1.57, 7.88, 28.1], [9.44, 6.3, 29.42], [1.6, 7.89, 30.77], [3.15, 0.0, 7.45], [4.73, 1.57, 8.77], [3.15, 0.0, 10.09], [4.73, 1.58, 11.57], [3.15, 0.0, 12.87], [4.72, 1.57, 14.21], [3.15, 0.0, 15.68], [4.72, 1.57, 17.01], [3.15, 0.0, 18.35], [4.72, 1.57, 19.82], [3.15, 0.0, 21.16], [4.72, 1.57, 22.49], [3.15, 0.0, 23.96], [4.72, 1.57, 25.3], [3.15, 9.44, 26.61], [4.73, 1.58, 28.1], [3.16, 9.45, 29.38], [4.73, 1.54, 30.74], [3.15, 3.15, 7.45], [4.73, 4.72, 8.77], [3.15, 3.15, 10.09], [4.73, 4.72, 11.57], [3.15, 3.15, 12.87], [4.72, 4.72, 14.21], [3.15, 3.15, 15.68], [4.72, 4.72, 17.01], [3.15, 3.15, 18.35], [4.72, 4.72, 19.82], [3.15, 3.15, 21.16], [4.72, 4.72, 22.49], [3.15, 3.15, 23.96], [4.72, 4.72, 25.3], [3.15, 3.15, 26.6], [4.72, 4.72, 28.11], [3.15, 3.15, 29.43], [4.7, 4.75, 30.77], [3.15, 6.3, 7.45], [4.73, 7.87, 8.77], [3.15, 6.3, 10.09], [4.73, 7.87, 11.57], [3.15, 6.3, 12.87], [4.72, 7.87, 14.21], [3.15, 6.3, 15.68], [4.72, 7.87, 17.01], [3.15, 6.3, 18.35], [4.72, 7.87, 19.82], [3.15, 6.3, 21.16], [4.72, 7.87, 22.49], [3.15, 6.3, 23.96], [4.72, 7.87, 25.3], [3.15, 6.31, 26.61], [4.72, 7.87, 28.12], [3.14, 6.31, 29.41], [4.74, 7.87, 30.82], [6.3, 0.0, 7.45], [7.88, 1.57, 8.77], [6.3, 0.0, 10.09], [7.87, 1.58, 11.57], [6.3, 0.0, 12.87], [7.87, 1.57, 14.21], [6.3, 0.0, 15.68], [7.87, 1.57, 17.01], [6.3, 0.0, 18.35], [7.87, 1.57, 19.82], [6.3, 0.0, 21.16], [7.87, 1.57, 22.49], [6.3, 0.0, 23.96], [7.87, 1.57, 25.3], [6.29, 9.44, 26.61], [7.87, 1.57, 28.08], [6.3, 9.44, 29.38], [7.88, 1.58, 30.71], [6.3, 3.15, 7.45], [7.88, 4.72, 8.77], [6.3, 3.15, 10.09], [7.87, 4.72, 11.57], [6.3, 3.15, 12.87], [7.87, 4.72, 14.21], [6.3, 3.15, 15.68], [7.87, 4.72, 17.01], [6.3, 3.15, 18.35], [7.87, 4.72, 19.82], [6.3, 3.15, 21.16], [7.87, 4.72, 22.49], [6.3, 3.15, 23.96], [7.87, 4.72, 25.3], [6.29, 3.15, 26.6], [7.86, 4.73, 28.09], [6.29, 3.14, 29.45], [7.88, 4.7, 30.72], [6.3, 6.3, 7.45], [7.88, 7.87, 8.77], [6.3, 6.3, 10.09], [7.87, 7.87, 11.57], [6.3, 6.3, 12.87], [7.87, 7.87, 14.21], [6.3, 6.3, 15.68], [7.87, 7.87, 17.01], [6.3, 6.3, 18.35], [7.87, 7.87, 19.82], [6.3, 6.3, 21.16], [7.87, 7.87, 22.49], [6.3, 6.3, 23.96], [7.87, 7.87, 25.3], [6.29, 6.3, 26.61], [7.88, 7.87, 28.1], [6.29, 6.29, 29.4], [7.84, 7.85, 30.76], [8.68, 0.16, 53.03], [2.07, 8.66, 51.76], [1.12, 1.11, 50.43], [0.17, 7.72, 50.43], [8.67, 0.16, 49.08], [2.07, 8.66, 47.91], [8.68, 0.16, 45.72], [2.07, 8.66, 44.56], [1.12, 1.1, 43.2], [0.18, 7.72, 43.2], [8.68, 0.16, 41.84], [2.07, 8.66, 40.68], [8.68, 0.16, 38.49], [2.08, 8.63, 37.38], [1.16, 1.05, 36.03], [0.18, 7.7, 36.02], [8.67, 0.17, 34.78], [1.9, 8.52, 33.41], [1.12, 5.83, 53.03], [3.96, 4.89, 51.76], [3.01, 6.78, 50.43], [2.06, 3.94, 50.43], [1.12, 5.83, 49.08], [3.96, 4.88, 47.91], [1.12, 5.83, 45.72], [3.96, 4.88, 44.56], [3.01, 6.77, 43.2], [2.07, 3.94, 43.2], [1.12, 5.83, 41.84], [3.96, 4.88, 40.68], [1.12, 5.83, 38.49], [3.98, 4.9, 37.37], [3.03, 6.75, 35.92], [2.13, 3.97, 35.99], [1.12, 5.81, 34.68], [4.19, 4.8, 33.37], [4.9, 7.72, 53.03], [7.74, 6.78, 51.76], [6.79, 8.67, 50.43], [5.84, 5.83, 50.43], [4.89, 7.72, 49.08], [7.74, 6.77, 47.91], [4.9, 7.72, 45.72], [7.74, 6.77, 44.56], [6.79, 8.66, 43.2], [5.85, 5.83, 43.2], [4.9, 7.72, 41.84], [7.74, 6.77, 40.68], [4.9, 7.72, 38.49], [7.72, 6.79, 37.37], [6.75, 8.67, 35.99], [5.86, 5.85, 35.95], [4.89, 7.73, 34.57], [7.78, 6.95, 33.47], [6.79, 3.94, 53.03], [0.18, 3.0, 51.76], [8.68, 4.89, 50.43], [7.73, 2.05, 50.43], [6.78, 3.94, 49.08], [0.18, 2.99, 47.91], [6.79, 3.94, 45.72], [0.18, 2.99, 44.56], [8.68, 4.88, 43.2], [7.74, 2.05, 43.2], [6.79, 3.94, 41.84], [0.18, 2.99, 40.68], [6.79, 3.94, 38.49], [0.19, 3.0, 37.34], [8.68, 4.93, 36.0], [7.7, 2.04, 36.05], [6.83, 3.94, 34.72], [0.19, 2.94, 33.72], [3.01, 2.05, 53.03], [5.85, 1.11, 51.76], [4.9, 3.0, 50.43], [3.95, 0.16, 50.43], [3.0, 2.05, 49.08], [5.85, 1.1, 47.91], [3.01, 2.05, 45.72], [5.85, 1.1, 44.56], [4.9, 2.99, 43.2], [3.96, 0.16, 43.2], [3.01, 2.05, 41.84], [5.85, 1.1, 40.68], [3.01, 2.05, 38.49], [5.82, 1.1, 37.36], [4.89, 3.02, 36.02], [3.92, 0.13, 35.95], [3.01, 2.05, 34.73], [5.76, 1.21, 33.52]], "relaxed_positions_A": [[0.01, 0.0, 7.45], [1.58, 1.57, 8.77], [0.0, 0.0, 10.09], [1.58, 1.58, 11.57], [0.0, 0.0, 12.87], [1.57, 1.57, 14.21], [0.0, 0.0, 15.68], [1.57, 1.57, 17.01], [0.0, 0.0, 18.35], [1.57, 1.57, 19.82], [0.0, 0.0, 21.16], [1.57, 1.57, 22.49], [0.0, 0.0, 23.96], [1.57, 1.57, 25.3], [9.45, 9.45, 26.64], [1.58, 1.57, 28.1], [0.01, 9.44, 29.41], [1.62, 1.58, 30.73], [0.01, 3.15, 7.45], [1.58, 4.72, 8.77], [0.0, 3.15, 10.09], [1.58, 4.72, 11.57], [0.0, 3.15, 12.87], [1.57, 4.72, 14.21], [0.0, 3.15, 15.68], [1.57, 4.72, 17.01], [0.0, 3.15, 18.35], [1.57, 4.72, 19.82], [0.0, 3.15, 21.16], [1.57, 4.72, 22.49], [0.0, 3.15, 23.96], [1.57, 4.72, 25.3], [0.0, 3.15, 26.64], [1.58, 4.73, 28.11], [-0.0, 3.15, 29.4], [1.56, 4.78, 30.78], [0.01, 6.3, 7.45], [1.58, 7.87, 8.77], [0.0, 6.3, 10.09], [1.58, 7.87, 11.57], [0.0, 6.3, 12.87], [1.57, 7.87, 14.21], [0.0, 6.3, 15.68], [1.57, 7.87, 17.01], [0.0, 6.3, 18.35], [1.57, 7.87, 19.82], [0.0, 6.3, 21.16], [1.57, 7.87, 22.49], [0.0, 6.3, 23.96], [1.57, 7.87, 25.3], [0.0, 6.3, 26.64], [1.58, 7.87, 28.1], [9.44, 6.31, 29.39], [1.6, 7.86, 30.78], [3.15, 0.0, 7.45], [4.73, 1.57, 8.77], [3.15, 0.0, 10.09], [4.73, 1.58, 11.57], [3.15, 0.0, 12.87], [4.72, 1.57, 14.21], [3.15, 0.0, 15.68], [4.72, 1.57, 17.01], [3.15, 0.0, 18.35], [4.72, 1.57, 19.82], [3.15, 0.0, 21.16], [4.72, 1.57, 22.49], [3.15, 0.0, 23.96], [4.72, 1.57, 25.3], [3.16, 9.44, 26.64], [4.72, 1.57, 28.1], [3.15, 9.45, 29.4], [4.71, 1.56, 30.75], [3.15, 3.15, 7.45], [4.73, 4.72, 8.77], [3.15, 3.15, 10.09], [4.73, 4.72, 11.57], [3.15, 3.15, 12.87], [4.72, 4.72, 14.21], [3.15, 3.15, 15.68], [4.72, 4.72, 17.01], [3.15, 3.15, 18.35], [4.72, 4.72, 19.82], [3.15, 3.15, 21.16], [4.72, 4.72, 22.49], [3.15, 3.15, 23.96], [4.72, 4.72, 25.3], [3.15, 3.15, 26.64], [4.72, 4.73, 28.1], [3.15, 3.16, 29.39], [4.73, 4.75, 30.78], [3.15, 6.3, 7.45], [4.73, 7.87, 8.77], [3.15, 6.3, 10.09], [4.73, 7.87, 11.57], [3.15, 6.3, 12.87], [4.72, 7.87, 14.21], [3.15, 6.3, 15.68], [4.72, 7.87, 17.01], [3.15, 6.3, 18.35], [4.72, 7.87, 19.82], [3.15, 6.3, 21.16], [4.72, 7.87, 22.49], [3.15, 6.3, 23.96], [4.72, 7.87, 25.3], [3.16, 6.31, 26.64], [4.72, 7.87, 28.15], [3.15, 6.3, 29.41], [4.74, 7.86, 30.93], [6.3, 0.0, 7.45], [7.88, 1.57, 8.77], [6.3, 0.0, 10.09], [7.87, 1.58, 11.57], [6.3, 0.0, 12.87], [7.87, 1.57, 14.21], [6.3, 0.0, 15.68], [7.87, 1.57, 17.01], [6.3, 0.0, 18.35], [7.87, 1.57, 19.82], [6.3, 0.0, 21.16], [7.87, 1.57, 22.49], [6.3, 0.0, 23.96], [7.87, 1.57, 25.3], [6.29, 9.44, 26.64], [7.87, 1.57, 28.09], [6.3, 9.44, 29.39], [7.87, 1.56, 30.71], [6.3, 3.15, 7.45], [7.88, 4.72, 8.77], [6.3, 3.15, 10.09], [7.87, 4.72, 11.57], [6.3, 3.15, 12.87], [7.87, 4.72, 14.21], [6.3, 3.15, 15.68], [7.87, 4.72, 17.01], [6.3, 3.15, 18.35], [7.87, 4.72, 19.82], [6.3, 3.15, 21.16], [7.87, 4.72, 22.49], [6.3, 3.15, 23.96], [7.87, 4.72, 25.3], [6.3, 3.15, 26.64], [7.87, 4.72, 28.1], [6.28, 3.14, 29.39], [7.84, 4.72, 30.74], [6.3, 6.3, 7.45], [7.88, 7.87, 8.77], [6.3, 6.3, 10.09], [7.87, 7.87, 11.57], [6.3, 6.3, 12.87], [7.87, 7.87, 14.21], [6.3, 6.3, 15.68], [7.87, 7.87, 17.01], [6.3, 6.3, 18.35], [7.87, 7.87, 19.82], [6.3, 6.3, 21.16], [7.87, 7.87, 22.49], [6.3, 6.3, 23.96], [7.87, 7.87, 25.3], [6.29, 6.31, 26.64], [7.87, 7.88, 28.1], [6.3, 6.29, 29.39], [7.85, 7.86, 30.76], [8.68, 0.17, 53.13], [2.07, 8.67, 51.86], [1.12, 1.11, 50.53], [0.17, 7.72, 50.53], [8.67, 0.16, 49.18], [2.07, 8.66, 48.01], [8.68, 0.16, 45.82], [2.07, 8.66, 44.66], [1.12, 1.11, 43.3], [0.18, 7.72, 43.3], [8.68, 0.16, 41.94], [2.07, 8.66, 40.78], [8.68, 0.16, 38.59], [2.08, 8.64, 37.45], [1.15, 1.06, 36.12], [0.18, 7.71, 36.12], [8.67, 0.16, 34.84], [1.92, 8.55, 33.51], [1.12, 5.83, 53.13], [3.96, 4.89, 51.86], [3.01, 6.78, 50.53], [2.06, 3.94, 50.53], [1.11, 5.83, 49.18], [3.96, 4.89, 48.01], [1.12, 5.83, 45.82], [3.96, 4.89, 44.66], [3.01, 6.78, 43.3], [2.07, 3.94, 43.3], [1.12, 5.83, 41.94], [3.96, 4.89, 40.78], [1.12, 5.83, 38.59], [3.97, 4.9, 37.45], [3.03, 6.75, 36.04], [2.12, 3.96, 36.09], [1.12, 5.81, 34.75], [4.12, 4.81, 33.49], [4.9, 7.72, 53.13], [7.73, 6.78, 51.86], [6.79, 8.67, 50.53], [5.84, 5.83, 50.53], [4.89, 7.72, 49.18], [7.73, 6.78, 48.01], [4.9, 7.72, 45.82], [7.73, 6.78, 44.66], [6.79, 8.66, 43.3], [5.84, 5.83, 43.3], [4.9, 7.72, 41.94], [7.73, 6.78, 40.78], [4.9, 7.72, 38.59], [7.72, 6.79, 37.44], [6.76, 8.67, 36.09], [5.85, 5.85, 36.07], [4.89, 7.73, 34.61], [7.78, 6.9, 33.58], [6.79, 3.94, 53.13], [0.18, 3.0, 51.86], [8.68, 4.89, 50.53], [7.73, 2.05, 50.53], [6.78, 3.94, 49.18], [0.18, 3.0, 48.01], [6.79, 3.94, 45.82], [0.18, 3.0, 44.66], [8.68, 4.89, 43.3], [7.73, 2.05, 43.3], [6.79, 3.94, 41.94], [0.18, 3.0, 40.78], [6.79, 3.94, 38.59], [0.19, 3.0, 37.42], [8.68, 4.93, 36.1], [7.7, 2.05, 36.14], [6.81, 3.95, 34.81], [0.18, 2.95, 33.78], [3.01, 2.06, 53.13], [5.84, 1.11, 51.86], [4.9, 3.0, 50.53], [3.95, 0.16, 50.53], [3.0, 2.05, 49.18], [5.84, 1.11, 48.01], [3.01, 2.05, 45.82], [5.84, 1.11, 44.66], [4.9, 3.0, 43.3], [3.96, 0.16, 43.3], [3.01, 2.05, 41.94], [5.84, 1.11, 40.78], [3.01, 2.05, 38.59], [5.82, 1.1, 37.44], [4.89, 3.02, 36.12], [3.92, 0.13, 36.05], [3.01, 2.05, 34.78], [5.8, 1.2, 33.63]], "largest_force_eV_per_A": 0.036}, "notes_on_the_results": {"warnings": ["Alone, the slab of OsAl₂ has states deep in its gap, as a face that isn't fully reconstructed does. Its bare levels, the dipole and the work may therefore be far from a real surface's, and so may the line-up where the crystals hardly bond.", "The joined cell has next to no gap in r²SCAN, so the offsets depend on how the states there are filled."]}, "run_times": ["structure search with the learned potential PET-MAD and D3 (252 atoms): 310 s on 16 vCPUs (AMD EPYC).", "r²SCAN+rVV10 potentials and edges of a bulk crystal in our DFT code, 2 runs (3 to 6 atoms): 3 to 4 s each on 16 vCPUs (AMD EPYC).", "HSE06 band edges of a bulk crystal in our DFT code, 2 runs (3 to 6 atoms): 5 to 7 s each on 16 vCPUs (AMD EPYC).", "r²SCAN+rVV10 relaxation of a slab in our DFT code, 3 runs (90 to 252 atoms): 50 to 802 s each on 16 vCPUs (AMD EPYC).", "r²SCAN+rVV10 single point of a slab in our DFT code, 3 runs (90 to 252 atoms): 22 to 184 s each on 16 vCPUs (AMD EPYC, Intel Xeon)."]}